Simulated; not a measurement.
{"material": "F-43m InP(110) on Pca2₁ ZrO₂(110)", "family": "junctions of semiconductors and insulators", "design": {"substrate": "ZrO2 Pca2_1", "film": "InP", "fit": 1}, "method": "One abrupt interface between two stoichiometric slabs in vacuum, at 0 K, with the film strained to the substrate. Indices are on the axes of each space group's standard setting. Each crystal was relaxed beforehand in r²SCAN+rVV10 in VASP. The learned potential PET-MAD ranked its faces and endings, and with D3 chose the arrangement, and but for magnetic metals and some other magnets set the film's thinning and inner displacements and each slab's far face, which DFT holds as they are. r²SCAN+rVV10 in our DFT code (PAW, 480 eV, dipole correction) relaxed up to 6 Å on each side of the interface, and the same atoms of each slab alone, for up to three pairs of endings. The values are those of the pair with the highest work of separation less the cost of its two cuts, which is the potential's less what the bare slabs gain in DFT. Band edges are those of the unstrained bulk crystals in HSE06, plus any spin–orbit shift from r²SCAN in VASP, lined up by the atoms' potentials in each slab's middle, and followed to the interface along any field there.", "check_against_measurements": {"summary": "The valence offsets were compared with published measurements on 103 pairs, whatever face was measured, and the conduction offsets on 40, many of them derived from measured gaps. They were 0.91 and 0.93 eV off (root mean square). Half of the valence offsets were within 0.38 eV, but 19 missed by over 1 eV, and the worst by 3.9 eV. Sorted afterwards, those with a face that is said to be made neutral by a partly filled plane, or with a warning of a field, did no better than predicting no change, and those with a gap of over 6 eV were about 1.2 eV off. The work and the dipole are unchecked. About a fifth of the library was added after this comparison: most of its magnets, ordered alloys and semimetals, every crystal of over 24 atoms, and those with Pr, Nd or a noble gas.", "properties": {"valence offset": {"bar": "missed, with a mean error in a change of 0.92 eV, against a bar of 0.35 and 1.76 for predicting no change", "least_change_taken_as_resolved": "0.95 eV"}, "conduction offset": {"bar": "missed, with a mean error in a change of 0.70 eV, against a bar of 0.35 and 1.42 for predicting no change", "least_change_taken_as_resolved": "0.95 eV"}}}, "known_limit": "Our DFT code often warns that a k-mesh, which is shifted off Γ, lacks the crystal's symmetry. For 107 bulk crystals with that warning, the HSE06 gaps were within 0.1 eV of VASP's. Its effect on the slabs is untested.", "warnings": ["Nothing tests how far the two crystals would react in time, or whether this interface could be grown. Other faces, endings or oxygen contents can give very different values."], "substrate": {"formula": "ZrO2", "space_group": "Pca2_1", "lattice_lengths_A": [5.272, 5.064, 5.085], "face": "(110)", "cells_in_the_ending": 1, "outer_planes_before_relaxing": "ZrO₃, Zr at 0.4 Å, O at 0.9 Å, O at 1.3 Å", "on_the_relaxed_bare_face": "each element's outermost atom lies at a depth of 0.0 Å for O and 0.4 Å for Zr", "hse06_gap_eV": 5.5, "r2scan_rvv10_gap_without_spin_orbit_coupling_eV": 4.39, "spin_orbit_coupling_included": true, "bare_ionisation_energy_eV": 6.95, "bare_electron_affinity_eV": 1.45}, "film": {"formula": "InP", "space_group": "F-43m", "lattice_lengths_A": [5.886, 5.886, 5.886], "face": "(110)", "cells_in_the_ending": 1, "outer_planes_before_relaxing": "InP, InP at 2.1 Å", "on_the_relaxed_bare_face": "each element's outermost atom lies at a depth of 0.0 Å for P and 0.7 Å for In", "note": "The lattice lengths are the unstrained crystal's, and the bare levels the strained film's.", "hse06_gap_eV": 1.38, "r2scan_rvv10_gap_without_spin_orbit_coupling_eV": 1.06, "spin_orbit_coupling_included": true, "bare_ionisation_energy_eV": 5.63, "bare_electron_affinity_eV": 4.25}, "fit": "3 cells of InP(110) on 2 of ZrO₂(110), with [1-1-2] along [1-10], in 74.3 Å² and 186 atoms; the film is strained by +1.4% and −0.2% in the plane and −0.4% along its normal", "values": {"valence_offset_eV": 2.54, "conduction_offset_eV": -1.58, "work_of_separation_J_per_m2": 0.83, "shortest_distance_across_A": 2.19, "interface_dipole_eV": 1.22, "alignment": "straddling (type I), with the lower conduction edge in InP and the higher valence edge in InP"}, "standard_errors": {}, "definitions": {"valence_offset_eV": "The film's valence edge less the substrate's.", "conduction_offset_eV": "The film's conduction edge less the substrate's.", "work_of_separation_J_per_m2": "The energy to part the interface into two relaxed slabs, with the film still strained.", "shortest_distance_across_A": "The shortest distance between an atom of the substrate and one of the film.", "interface_dipole_eV": "How far joining raises the film's levels against the substrate's, from where a common vacuum level puts them."}, "search": ["the learned potential PET-MAD, with D3's dispersion, relaxed 64 placings of 2 pairs of endings, and has a work of separation of 0.88 J/m² for this one", "ZrO₂ ends, before relaxing and in one cell of its face, in ZrO₃, Zr at 0.4 Å, O at 0.9 Å, O at 1.3 Å", "InP ends, before relaxing and in one cell of its face, in InP, InP at 2.1 Å"], "other_endings": ["in the same DFT with ZrO₂ ending in O, Zr₂O at 0.6 Å, O₂ at 0.9 Å, ZrO₃ at 2.4 Å, which ranks 0.13 J/m² behind: valence offset +2.87 eV, conduction offset −1.24 eV, dipole +1.45 eV and work of separation 0.85 J/m², with a bare ionisation energy of 7.05 eV for ZrO₂ and In–O nearest across (its joined cell's furthest atom, of O, moved 1.48 Å; less sure, for a rearranged joined cell and the start of a reaction or of mixing)"], "bonding": "shortest distance across 2.19 Å (In–O, the film's atom first); contacts within 1.17 times their covalent radii and 0.7 Å of both atoms' shortest: In–O 4.0 per nm² at 2.19–2.21 Å, P–Zr 4.0 per nm² at 2.77–2.84 Å", "structure": {"cell_A": [[0.0, 7.31, 0.0], [-10.171, 0.0, 0.0], [0.0, 0.0, 53.76]], "symbols": "O O O Zr Zr O O Zr Zr O O O O O O Zr Zr O O Zr Zr O O O O O O Zr Zr O O Zr Zr O O O O O O Zr Zr O O Zr Zr O O O O O O Zr Zr O O Zr Zr O O O O O O Zr Zr O O Zr Zr O O O O O O Zr Zr O O Zr Zr O O O O O O Zr Zr O O Zr Zr O O O O O O Zr Zr O O Zr Zr O O O O O O Zr Zr O O Zr Zr O O O In P In P In P In P In P In P In P In P In P In P In P In P In P In P In P In P In P In P In P In P In P In P In P In P In P In P In P In P In P In P In P In P In P", "substrate_atoms": 120, "positions_from_the_learned_potential_A": [[-3.87, 3.36, 6.97], [-1.64, 0.46, 7.0], [-1.23, 3.26, 7.17], [-5.05, 4.95, 7.41], [-5.15, 1.58, 7.45], [-4.23, 6.87, 7.51], [-1.77, 5.37, 8.33], [-2.53, 3.38, 8.75], [-2.52, 7.21, 8.76], [-3.81, 1.69, 9.08], [-4.31, 4.56, 9.19], [-1.24, 1.62, 9.2], [-3.82, 6.86, 10.57], [-1.82, 3.97, 10.62], [-1.27, 6.76, 10.73], [-5.06, 1.26, 10.88], [-5.1, 5.09, 11.03], [-4.37, 3.1, 11.48], [-1.83, 1.59, 11.93], [-2.53, 6.93, 12.45], [-2.53, 3.4, 12.57], [-3.81, 5.25, 12.7], [-4.38, 0.7, 12.79], [-1.27, 5.11, 12.83], [-3.81, 3.08, 14.24], [-1.83, 0.18, 14.28], [-1.27, 2.94, 14.37], [-5.08, 4.8, 14.5], [-5.08, 1.26, 14.62], [-4.38, 6.6, 15.13], [-1.83, 5.1, 15.59], [-2.53, 3.13, 16.1], [-2.53, 6.9, 16.22], [-3.81, 1.45, 16.35], [-4.38, 4.2, 16.44], [-1.27, 1.31, 16.48], [-3.81, 6.58, 17.9], [-1.83, 3.69, 17.93], [-1.27, 6.45, 18.02], [-5.08, 0.99, 18.15], [-5.08, 4.77, 18.27], [-4.38, 2.8, 18.79], [-1.86, 1.26, 19.2], [-2.58, 6.63, 19.73], [-2.54, 3.09, 19.78], [-3.81, 4.92, 19.98], [-4.41, 0.36, 20.16], [-1.28, 4.84, 20.09], [-3.77, 2.7, 21.48], [-1.67, 7.09, 21.52], [-1.2, 2.66, 21.47], [-5.01, 4.4, 21.89], [-5.14, 0.8, 22.06], [-4.16, 6.17, 22.4], [-1.63, 4.7, 23.06], [-2.49, 2.69, 23.11], [-2.44, 6.71, 23.37], [-3.7, 1.04, 23.52], [-4.1, 3.75, 23.75], [-1.2, 1.13, 23.66], [-8.96, 3.36, 6.97], [-6.73, 0.46, 7.0], [-6.32, 3.26, 7.17], [-10.13, 4.95, 7.41], [-0.07, 1.58, 7.45], [-9.32, 6.87, 7.51], [-6.86, 5.37, 8.33], [-7.62, 3.38, 8.75], [-7.6, 7.21, 8.76], [-8.89, 1.69, 9.08], [-9.4, 4.56, 9.19], [-6.33, 1.62, 9.2], [-8.91, 6.86, 10.57], [-6.91, 3.97, 10.62], [-6.36, 6.76, 10.73], [-10.14, 1.26, 10.88], [-0.02, 5.09, 11.03], [-9.46, 3.1, 11.48], [-6.92, 1.59, 11.93], [-7.62, 6.93, 12.45], [-7.62, 3.4, 12.57], [-8.9, 5.25, 12.7], [-9.46, 0.7, 12.79], [-6.36, 5.11, 12.83], [-8.9, 3.08, 14.24], [-6.92, 0.18, 14.28], [-6.36, 2.94, 14.37], [-10.16, 4.8, 14.5], [-10.16, 1.26, 14.62], [-9.46, 6.6, 15.13], [-6.92, 5.1, 15.59], [-7.62, 3.13, 16.1], [-7.62, 6.9, 16.22], [-8.9, 1.45, 16.35], [-9.46, 4.2, 16.44], [-6.36, 1.31, 16.48], [-8.9, 6.58, 17.9], [-6.92, 3.69, 17.93], [-6.36, 6.45, 18.02], [-10.16, 0.99, 18.15], [-10.16, 4.77, 18.27], [-9.46, 2.8, 18.79], [-6.87, 1.32, 19.3], [-7.6, 6.64, 19.74], [-7.64, 3.1, 19.89], [-8.9, 5.01, 19.95], [-9.34, 0.52, 20.11], [-6.34, 4.72, 20.2], [-8.88, 3.09, 21.68], [-6.89, 7.04, 21.63], [-6.33, 2.56, 21.9], [-0.08, 4.63, 21.72], [-10.05, 1.07, 21.95], [-9.48, 6.36, 22.38], [-6.66, 4.82, 23.09], [-7.65, 3.04, 23.53], [-7.78, 6.51, 23.52], [-8.54, 1.24, 23.3], [-9.0, 4.41, 24.17], [-6.18, 0.29, 24.07], [-3.55, 3.19, 46.14], [-2.58, 5.41, 46.79], [-3.33, 6.51, 44.59], [-2.48, 1.61, 44.5], [-3.33, 2.86, 42.41], [-2.5, 5.29, 42.47], [-3.32, 6.49, 40.37], [-2.48, 1.61, 40.37], [-3.32, 2.84, 38.3], [-2.48, 5.26, 38.3], [-3.32, 6.49, 36.22], [-2.48, 1.61, 36.22], [-3.32, 2.84, 34.15], [-2.48, 5.26, 34.15], [-3.32, 6.49, 32.08], [-2.48, 1.61, 32.08], [-3.26, 2.83, 29.93], [-2.48, 5.29, 30.03], [-3.19, 6.67, 27.99], [-2.54, 1.8, 27.68], [-3.9, 3.56, 25.91], [-2.34, 5.54, 25.9], [-6.94, 0.75, 46.14], [-5.97, 2.97, 46.79], [-6.72, 4.07, 44.59], [-5.87, 6.49, 44.5], [-6.72, 0.42, 42.41], [-5.89, 2.85, 42.47], [-6.71, 4.06, 40.37], [-5.87, 6.48, 40.37], [-6.71, 0.4, 38.3], [-5.87, 2.82, 38.3], [-6.71, 4.06, 36.22], [-5.87, 6.48, 36.22], [-6.71, 0.4, 34.15], [-5.87, 2.82, 34.15], [-6.71, 4.06, 32.08], [-5.87, 6.48, 32.08], [-6.74, 0.42, 30.02], [-5.82, 2.81, 30.06], [-6.83, 4.12, 28.13], [-5.73, 6.44, 28.06], [-6.55, 0.54, 26.19], [-6.3, 2.99, 25.97], [-0.16, 5.62, 46.14], [-9.36, 0.53, 46.79], [-10.11, 1.63, 44.59], [-9.26, 4.05, 44.5], [-10.11, 5.29, 42.41], [-9.28, 0.41, 42.47], [-10.1, 1.62, 40.37], [-9.26, 4.04, 40.37], [-10.1, 5.27, 38.3], [-9.26, 0.39, 38.3], [-10.1, 1.62, 36.22], [-9.26, 4.04, 36.22], [-10.1, 5.27, 34.15], [-9.26, 0.39, 34.15], [-10.1, 1.62, 32.08], [-9.26, 4.04, 32.08], [-10.14, 5.26, 30.03], [-9.3, 0.37, 29.99], [-10.15, 1.45, 27.8], [-9.33, 3.85, 28.07], [-10.0, 5.08, 25.99], [-9.05, 0.08, 25.95]], "relaxed_positions_A": [[-3.87, 3.36, 6.97], [-1.64, 0.46, 7.0], [-1.23, 3.26, 7.17], [-5.05, 4.95, 7.41], [-5.15, 1.58, 7.45], [-4.23, 6.87, 7.51], [-1.77, 5.37, 8.33], [-2.53, 3.38, 8.75], [-2.52, 7.21, 8.76], [-3.81, 1.69, 9.08], [-4.31, 4.56, 9.19], [-1.24, 1.62, 9.2], [-3.82, 6.86, 10.57], [-1.82, 3.97, 10.62], [-1.27, 6.76, 10.73], [-5.06, 1.26, 10.88], [-5.1, 5.09, 11.03], [-4.37, 3.1, 11.48], [-1.83, 1.59, 11.93], [-2.53, 6.93, 12.45], [-2.53, 3.4, 12.57], [-3.81, 5.25, 12.7], [-4.38, 0.7, 12.79], [-1.27, 5.11, 12.83], [-3.81, 3.08, 14.24], [-1.83, 0.18, 14.28], [-1.27, 2.94, 14.37], [-5.08, 4.8, 14.5], [-5.08, 1.26, 14.62], [-4.38, 6.6, 15.13], [-1.83, 5.1, 15.59], [-2.53, 3.13, 16.1], [-2.53, 6.9, 16.22], [-3.81, 1.45, 16.35], [-4.38, 4.2, 16.44], [-1.27, 1.31, 16.48], [-3.81, 6.58, 17.9], [-1.83, 3.69, 17.93], [-1.27, 6.45, 18.02], [-5.08, 0.99, 18.15], [-5.08, 4.77, 18.27], [-4.38, 2.8, 18.79], [-1.86, 1.27, 19.2], [-2.58, 6.64, 19.75], [-2.54, 3.09, 19.79], [-3.81, 4.92, 19.97], [-4.41, 0.37, 20.16], [-1.28, 4.83, 20.09], [-3.77, 2.71, 21.48], [-1.65, 7.07, 21.52], [-1.2, 2.66, 21.47], [-5.01, 4.4, 21.91], [-5.16, 0.79, 22.08], [-4.14, 6.17, 22.39], [-1.62, 4.7, 23.07], [-2.49, 2.7, 23.12], [-2.44, 6.72, 23.4], [-3.7, 1.05, 23.53], [-4.1, 3.74, 23.76], [-1.19, 1.12, 23.66], [-8.96, 3.36, 6.97], [-6.73, 0.46, 7.0], [-6.32, 3.26, 7.17], [-10.13, 4.95, 7.41], [-0.07, 1.58, 7.45], [-9.32, 6.87, 7.51], [-6.86, 5.37, 8.33], [-7.62, 3.38, 8.75], [-7.6, 7.21, 8.76], [-8.89, 1.69, 9.08], [-9.4, 4.56, 9.19], [-6.33, 1.62, 9.2], [-8.91, 6.86, 10.57], [-6.91, 3.97, 10.62], [-6.36, 6.76, 10.73], [-10.14, 1.26, 10.88], [-0.02, 5.09, 11.03], [-9.46, 3.1, 11.48], [-6.92, 1.59, 11.93], [-7.62, 6.93, 12.45], [-7.62, 3.4, 12.57], [-8.9, 5.25, 12.7], [-9.46, 0.7, 12.79], [-6.36, 5.11, 12.83], [-8.9, 3.08, 14.24], [-6.92, 0.18, 14.28], [-6.36, 2.94, 14.37], [-10.16, 4.8, 14.5], [-10.16, 1.26, 14.62], [-9.46, 6.6, 15.13], [-6.92, 5.1, 15.59], [-7.62, 3.13, 16.1], [-7.62, 6.9, 16.22], [-8.9, 1.45, 16.35], [-9.46, 4.2, 16.44], [-6.36, 1.31, 16.48], [-8.9, 6.58, 17.9], [-6.92, 3.69, 17.93], [-6.36, 6.45, 18.02], [-10.16, 0.99, 18.15], [-10.16, 4.77, 18.27], [-9.46, 2.8, 18.79], [-6.87, 1.32, 19.29], [-7.6, 6.64, 19.76], [-7.63, 3.1, 19.91], [-8.9, 5.01, 19.94], [-9.34, 0.53, 20.1], [-6.34, 4.72, 20.19], [-8.88, 3.1, 21.67], [-6.89, 7.04, 21.62], [-6.33, 2.56, 21.9], [-0.08, 4.64, 21.73], [-10.04, 1.06, 21.96], [-9.46, 6.36, 22.37], [-6.66, 4.82, 23.09], [-7.66, 3.05, 23.53], [-7.79, 6.5, 23.55], [-8.53, 1.24, 23.29], [-9.0, 4.42, 24.17], [-6.17, 0.27, 24.06], [-3.55, 3.17, 46.17], [-2.57, 5.39, 46.82], [-3.32, 6.49, 44.62], [-2.47, 1.59, 44.53], [-3.32, 2.84, 42.44], [-2.49, 5.27, 42.5], [-3.31, 6.47, 40.4], [-2.47, 1.59, 40.4], [-3.31, 2.82, 38.33], [-2.47, 5.24, 38.33], [-3.31, 6.47, 36.25], [-2.47, 1.59, 36.25], [-3.31, 2.82, 34.18], [-2.47, 5.24, 34.18], [-3.31, 6.47, 32.1], [-2.47, 1.59, 32.1], [-3.25, 2.81, 29.96], [-2.48, 5.28, 30.04], [-3.18, 6.64, 28.01], [-2.55, 1.79, 27.69], [-3.9, 3.51, 25.93], [-2.36, 5.51, 25.9], [-6.94, 0.73, 46.17], [-5.96, 2.95, 46.82], [-6.71, 4.05, 44.62], [-5.86, 6.47, 44.53], [-6.71, 0.4, 42.44], [-5.88, 2.83, 42.5], [-6.7, 4.04, 40.4], [-5.86, 6.46, 40.4], [-6.7, 0.38, 38.33], [-5.86, 2.8, 38.33], [-6.7, 4.04, 36.25], [-5.86, 6.46, 36.25], [-6.7, 0.38, 34.18], [-5.86, 2.8, 34.18], [-6.7, 4.04, 32.1], [-5.86, 6.46, 32.1], [-6.72, 0.39, 30.04], [-5.82, 2.79, 30.07], [-6.83, 4.08, 28.15], [-5.72, 6.4, 28.08], [-6.55, 0.5, 26.2], [-6.31, 2.97, 25.96], [-0.16, 5.6, 46.17], [-9.35, 0.51, 46.82], [-10.1, 1.61, 44.62], [-9.25, 4.03, 44.53], [-10.1, 5.27, 42.44], [-9.27, 0.39, 42.5], [-10.09, 1.6, 40.4], [-9.25, 4.02, 40.4], [-10.09, 5.25, 38.33], [-9.25, 0.37, 38.33], [-10.09, 1.6, 36.25], [-9.25, 4.02, 36.25], [-10.09, 5.25, 34.18], [-9.25, 0.37, 34.18], [-10.09, 1.6, 32.1], [-9.25, 4.02, 32.1], [-10.13, 5.24, 30.07], [-9.29, 0.34, 30.0], [-10.14, 1.42, 27.82], [-9.33, 3.83, 28.1], [-10.0, 5.07, 26.03], [-9.06, 0.06, 25.93]], "largest_force_eV_per_A": 0.005}, "run_times": ["structure search with the learned potential PET-MAD and D3 (186 atoms): 702 s on 16 vCPUs (AMD EPYC).", "r²SCAN+rVV10 potentials and edges of a bulk crystal in our DFT code, 2 runs (2 to 12 atoms): 8 to 13 s each on 16 vCPUs (Intel Xeon).", "HSE06 band edges of a bulk crystal in our DFT code, 2 runs (2 to 12 atoms): 8 to 19 s each on 16 vCPUs (AMD EPYC, Intel Xeon).", "r²SCAN+rVV10 relaxation of a slab in our DFT code, 5 runs (66 to 186 atoms): 49 to 680 s each on 16 vCPUs (AMD EPYC).", "r²SCAN+rVV10 single point of a slab in our DFT code, 5 runs (66 to 186 atoms): 36 to 432 s each on 16 vCPUs (AMD EPYC, Intel Xeon)."]}